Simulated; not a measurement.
{"subject": "Diffusion of B along the Σ7 (321)[-111] symmetric tilt boundary of Rh (fcc)", "series": ["Solutes and the host's own atoms diffusing along the Σ7 (321)[-111] symmetric tilt boundary of Rh (fcc), in which the moving element changes", "Diffusion of B along grain boundaries of Rh (fcc), in which the boundary changes", "Diffusion of B along the Σ7 (321)[-111] symmetric tilt boundary of metals, in which the host changes"], "method": "Plane-wave PAW r²SCAN, at a cutoff of 450 eV, with no spin–orbit coupling, zero-point energy, tunnelling or entropy. The periodic cell has 144 sites and one defect, 8.5 Å from its images. Its size is fixed, as are the atoms at its second boundary, 12.4 Å away. The perfect crystal's cell has 108 sites, and meshes that are about as dense. A learned potential proposed the defect's forms and the hops between them, some of several atoms at once, within about 4.5 Å of the boundary. An optimiser of ours then relaxed on r²SCAN's forces the forms that might be lowest, and the forms and saddles of the lowest routes, aiming at 0.03 eV/Å, on 5 k-points and with a Gaussian smearing of 0.25 eV. Those runs had no spin. Hops in which atoms pass from site to site in a ring round the cell were left out. Each relaxed hop was traced from end to end, in steps that move no atom by more than about 1 Å, so a short one may have no points but its ends and its top. No frequencies were calculated. Each energy is a single point on 29 k-points, with a search for lower electronic states, extrapolated from a smearing of 0.15 eV. There the program solves a few k-points and interpolates to the rest, and the search's trials take a coarser mesh. The other methods are such single points on r²SCAN's deciding structures, on 29 k-points, scaled to their own volume of Rh: PBEsol (360 eV, lengths × 0.9943) and RPBE (360 eV, lengths × 1.0142). Lengths, charges and moments are r²SCAN's. A route is a chain of hops that carries B on without end, at least partly along the named direction, and its migration barrier is its highest point over that defect's lowest form. Each activation energy counts from the lowest state in its own cell, so where the boundary binds the mover it can have a higher one than the crystal and still carry more. An activation energy adds the cost of forming that defect from the lowest state of B in the same cell, with the host's atoms taken from or given to the perfect crystal. B was made to travel only as an interstitial.", "known_errors": "In random cases without a gap, a second search, twice as hard and on another potential, changed the easiest direction's value by 0.03 eV on average (2% of the mean value), and by over 0.1 eV in 4 of 32, and the other direction's by 0.02 eV on average (1% of the mean value), and by over 0.1 eV in 3 of 32. In tests, mostly of metals' grain boundaries, a new search in a cell of about twice the area changed the easiest direction's value by 0.15 eV on average (8% of the mean value), and by over 0.1 eV in 7 of 12, and the other direction's by 0.13 eV on average (6% of the mean value), and by over 0.1 eV in 3 of 11. One ordered boundary or interface at 0 K isn't a real one, which is more disordered and has many routes.", "lab_check": "This sort missed its lab check, of activation energies in metals. Differences between guests in one metal were off by 0.41 eV, or 148% of their measured size. Differences between metals' self-diffusion were off by 0.50 eV, or 54% of their measured size. Most guests' measurements are of the triple product, which includes segregation, and were compared with the route's top over the guest in the perfect crystal. The median of three of our higher-energy boundaries stood for a polycrystal. Each was taken in its easiest direction, though a real polycrystal needs the harder ones too.", "clean_boundary": {"method": "r²SCAN", "crystal": "fcc", "sigma": 7, "disorientation_deg": 38.21, "energy_J_m2": 1.349, "excess_volume_A": 0.25, "work_of_separation_J_m2": 4.01, "roomiest_hole_radius_A": 2.13, "roomiest_hole_radius_in_the_bulk_A": 1.9, "repeat_in_coincidence_cells": 1, "found_by": "A search of 1,778 trials on interatomic potentials, ranked by the learned PET-MAD, varied the grains' slide, the boundary's number of atoms and its repeat, at the crystal's composition. r²SCAN relaxed the lowest candidates, and this is the lowest of those that ended soundly, or the simplest that ties with it."}, "in_the_perfect_crystal": [{"defect": "B on a site", "searched": {"PET-MAD": {"starts": 5, "forms": 1}, "r²SCAN": {"forms": 1}}, "forms": [{"form": "A", "B": {"neighbours_A": {"Rh": [2.03, 2.03, 2.03, 2.03]}, "next_atom_beyond_those_A": 2.49, "Voronoi_volume_A3": 12.1, "from_the_nearest_Rh_site_A": 1.3, "Bader_charge_e": 0.33}, "over_the_lowest_form_eV": {"r²SCAN": 0.0}}], "lowest_form_over_the_lowest_state_of_B_here_eV": {"r²SCAN": 1.23, "PBEsol": 1.35, "RPBE": 1.25}}, {"defect": "B as an interstitial", "searched": {"PET-MAD": {"starts": 23, "forms": 2, "paths": 8}, "r²SCAN": {"forms": 2, "paths": 1, "further_tops_looked_at": 4}}, "forms": [{"form": "A", "B": {"neighbours_A": {"Rh": [2.03, 2.03, 2.03, 2.03, 2.03, 2.03]}, "next_atom_beyond_those_A": 3.32, "Voronoi_volume_A3": 8.3, "Bader_charge_e": 0.31}, "over_the_lowest_form_eV": {"r²SCAN": 0.0}}], "lowest_form_over_the_lowest_state_of_B_here_eV": {"r²SCAN": 0.0, "PBEsol": 0.0, "RPBE": 0.0}, "main_hops": [{"hop": 1, "between_forms": ["A", "A"], "atoms_that_move_A": [["B", 2.69]], "B_at_the_top": {"neighbours_A": {"Rh": [1.88, 1.88, 1.88, 1.98]}, "next_atom_beyond_those_A": 2.97, "Voronoi_volume_A3": 10.0, "Bader_charge_e": 0.87}, "top_over_its_two_ends_eV": {"r²SCAN": [2.17, 2.17]}, "top_over_the_lowest_form_eV": {"r²SCAN": 2.17}}], "lowest_route_in_any_direction": {"hops_in_a_repeat": 1, "repeat_A": 2.69, "highest_hop": 1, "migration_barrier_eV": {"r²SCAN": 2.17, "PBEsol": 2.31, "RPBE": 2.04}}}], "at_the_boundary": [{"defect": "B on a site", "searched": {"PET-MAD": {"starts": 25, "forms": 12}, "r²SCAN": {"forms": 1}}, "forms": [{"form": "A", "B": {"height_A": 0.85, "neighbours_A": {"Rh": [2.07, 2.18, 2.19, 2.27, 2.35, 2.45]}, "next_atom_beyond_those_A": 2.72, "Voronoi_volume_A3": 11.1, "from_the_nearest_Rh_site_A": 0.39, "Bader_charge_e": 0.18}, "over_the_lowest_form_eV": {"r²SCAN": 0.0}}], "lowest_form_over_the_lowest_state_of_B_here_eV": {"r²SCAN": 0.93, "PBEsol": 0.99, "RPBE": 0.88}}, {"defect": "B as an interstitial", "searched": {"PET-MAD": {"starts": 84, "forms": 8, "paths": 106}, "r²SCAN": {"forms": 2, "paths": 4, "further_tops_looked_at": 1}}, "forms": [{"form": "A", "B": {"height_A": 0.5, "neighbours_A": {"Rh": [2.14, 2.15, 2.2, 2.22, 2.23, 2.24, 2.52, 2.64, 2.64]}, "next_atom_beyond_those_A": 3.28, "Voronoi_volume_A3": 9.8, "Bader_charge_e": 0.13}, "over_the_lowest_form_eV": {"r²SCAN": 0.0}}, {"form": "B", "B": {"height_A": 0.86, "neighbours_A": {"Rh": [1.98, 1.99, 2.02, 2.06, 2.07]}, "next_atom_beyond_those_A": 2.85, "Voronoi_volume_A3": 10.2, "Bader_charge_e": 0.4}, "over_the_lowest_form_eV": {"r²SCAN": 0.82}}], "lowest_form_over_the_lowest_state_of_B_here_eV": {"r²SCAN": 0.0, "PBEsol": 0.0, "RPBE": 0.0}, "main_hops": [{"hop": 1, "between_forms": ["A", "B"], "atoms_that_move_A": [["B", 1.63]], "B_at_the_top": {"height_A": 0.78, "neighbours_A": {"Rh": [1.97, 1.98, 2.01, 2.12, 2.35, 2.56]}, "next_atom_beyond_those_A": 2.9, "Voronoi_volume_A3": 10.2, "Bader_charge_e": 0.37}, "top_over_its_two_ends_eV": {"r²SCAN": [0.87, 0.05]}, "top_over_the_lowest_form_eV": {"r²SCAN": 0.87}}, {"hop": 2, "between_forms": ["A", "B"], "atoms_that_move_A": [["B", 2.68]], "B_at_the_top": {"height_A": 0.46, "neighbours_A": {"Rh": [1.93, 1.98, 1.98, 2.13]}, "next_atom_beyond_those_A": 2.38, "Voronoi_volume_A3": 10.4, "Bader_charge_e": 0.48}, "top_over_its_two_ends_eV": {"r²SCAN": [1.1, 0.28]}, "top_over_the_lowest_form_eV": {"r²SCAN": 1.1}}, {"hop": 3, "between_forms": ["A", "B"], "atoms_that_move_A": [["B", 3.25]], "B_at_the_top": {"height_A": 0.44, "neighbours_A": {"Rh": [1.9, 1.94, 1.97, 2.07]}, "next_atom_beyond_those_A": 2.49, "Voronoi_volume_A3": 10.2, "Bader_charge_e": 0.54}, "top_over_its_two_ends_eV": {"r²SCAN": [1.69, 0.88]}, "top_over_the_lowest_form_eV": {"r²SCAN": 1.69}}], "lowest_route_along_[-111]": {"hops_in_a_repeat": 4, "repeat_A": {"[-111]": 6.58, "[1-45]": 0.0}, "highest_hop": 2, "migration_barrier_eV": {"r²SCAN": 1.1, "PBEsol": 1.31, "RPBE": 1.01}}, "lowest_route_along_[1-45]": {"hops_in_a_repeat": 2, "repeat_A": {"[-111]": 2.19, "[1-45]": 4.11}, "highest_hop": 3, "migration_barrier_eV": {"r²SCAN": 1.69, "PBEsol": 1.96, "RPBE": 1.56}}}], "result": {"in the perfect crystal": {"carried_in_r²SCAN_by": "B as an interstitial", "activation_energy_eV": {"r²SCAN": 2.17, "PBEsol": 2.31, "RPBE": 2.04}}, "along [-111]": {"carried_in_r²SCAN_by": "B as an interstitial", "activation_energy_eV": {"r²SCAN": 1.1, "PBEsol": 1.31, "RPBE": 1.01}}, "along [1-45]": {"carried_in_r²SCAN_by": "B as an interstitial", "activation_energy_eV": {"r²SCAN": 1.69, "PBEsol": 1.96, "RPBE": 1.56}}, "segregation_energy_eV_negative_if_bound": {"r²SCAN": -1.06, "PBEsol": -1.3, "RPBE": -0.93}, "easiest_top_over_the_lowest_state_in_the_perfect_crystal_eV": {"r²SCAN": 0.03, "PBEsol": 0.01, "RPBE": 0.09}, "easiest_direction_less_the_perfect_crystal_eV": {"r²SCAN": -1.07, "PBEsol": -1.0, "RPBE": -1.03}, "agreement": "The methods agree on the sign. In r²SCAN, PBEsol and RPBE the activation energy is lower along the boundary. They span 0.07 eV, or 7% of the largest.", "with_the_segregation_energy_counted": {"about": "That difference plus the segregation energy is the change in the activation energy of the flux of B, while it's dilute and in equilibrium with the perfect crystal. A strongly bound one soon fills its sites, and then gains less.", "easiest_direction_less_the_perfect_crystal_eV": {"r²SCAN": -2.13, "PBEsol": -2.29, "RPBE": -1.96}, "agreement": "The methods agree on the sign. In r²SCAN, PBEsol and RPBE that flux has a lower activation energy along the boundary. They span 0.33 eV, or 14% of the largest."}, "log10_rates": {"about": "The common logarithm of (kT/h) exp(−E/kT), per second, with that activation energy as E. The prefactor is assumed, and entropies and correlation are left out, so it may be off by a few powers of ten.", "at_100_C": {"easiest direction": {"r²SCAN": -2.0, "PBEsol": -4.8, "RPBE": -0.8, "spread": 4.0}, "perfect crystal": {"r²SCAN": -16.4, "PBEsol": -18.3, "RPBE": -14.7, "spread": 3.6}}, "at_400_C": {"easiest direction": {"r²SCAN": 4.9, "PBEsol": 3.3, "RPBE": 5.6, "spread": 2.3}, "perfect crystal": {"r²SCAN": -3.1, "PBEsol": -4.1, "RPBE": -2.1, "spread": 2.0}}}}, "structures": {"of": "B as an interstitial, at the boundary, relaxed in r²SCAN", "cell_A": [[8.7772, -4.1051, 0.0], [2.1943, 8.2103, 0.0], [0.0, 0.0, 24.8754]], "boundary_at_z_A": 12.44, "symbols": "Rh Rh Rh Rh Rh Rh Rh Rh Rh Rh Rh Rh Rh Rh Rh Rh Rh Rh Rh Rh Rh Rh Rh Rh Rh Rh Rh Rh Rh Rh Rh Rh Rh Rh Rh Rh Rh Rh Rh Rh Rh Rh Rh Rh Rh Rh Rh Rh Rh Rh Rh Rh Rh Rh Rh Rh Rh Rh Rh Rh Rh Rh Rh Rh Rh Rh Rh Rh Rh Rh Rh Rh Rh Rh Rh Rh Rh Rh Rh Rh Rh Rh Rh Rh Rh Rh Rh Rh Rh Rh Rh Rh Rh Rh Rh Rh Rh Rh Rh Rh Rh Rh Rh Rh Rh Rh Rh Rh Rh Rh Rh Rh Rh Rh Rh Rh Rh Rh Rh Rh Rh Rh Rh Rh Rh Rh Rh Rh Rh Rh Rh Rh Rh Rh Rh Rh Rh Rh Rh Rh Rh Rh Rh Rh B", "lowest_form_A": [[2.66, 3.67, 0.52], [0.66, 5.29, 0.85], [0.54, 2.43, 1.38], [-1.68, 3.95, 1.9], [1.61, 3.95, 22.97], [1.64, 6.53, 23.5], [-0.44, 1.18, 24.03], [-0.63, 3.67, 24.35], [9.25, 3.67, 0.52], [7.24, 5.29, 0.85], [7.12, 2.43, 1.38], [4.9, 3.95, 1.9], [8.19, 3.95, 22.97], [8.22, 6.53, 23.5], [6.14, 1.18, 24.03], [5.96, 3.67, 24.35], [7.05, 7.78, 0.52], [5.04, 9.39, 0.85], [4.93, 6.53, 1.38], [2.71, 8.06, 1.9], [6.0, 8.06, 22.97], [6.02, 10.64, 23.5], [3.95, 5.29, 24.03], [3.76, 7.78, 24.35], [2.75, 5.44, 2.42], [2.73, 2.77, 2.94], [0.54, 4.24, 3.4], [0.55, 1.61, 3.93], [-1.65, 3.08, 4.44], [2.74, 4.54, 4.96], [0.55, 6.0, 5.46], [0.54, 3.36, 5.94], [0.55, 0.74, 6.48], [2.73, 6.32, 6.96], [2.73, 3.66, 7.46], [0.54, 5.13, 7.98], [0.54, 2.49, 8.49], [-1.65, 3.96, 9.02], [2.73, 5.42, 9.46], [2.73, 2.76, 9.99], [0.56, 4.25, 10.52], [0.56, 1.67, 11.06], [2.64, 7.07, 11.55], [2.78, 4.5, 11.89], [-0.45, 4.53, 12.96], [1.54, 2.91, 13.3], [1.66, 5.79, 13.83], [3.88, 4.26, 14.31], [-0.54, 2.78, 14.88], [-0.52, 5.44, 15.4], [1.68, 3.97, 15.86], [1.66, 6.61, 16.39], [3.85, 5.13, 16.89], [-0.54, 3.67, 17.41], [1.65, 2.22, 17.91], [1.66, 4.85, 18.39], [1.65, 7.47, 18.94], [-0.54, 1.9, 19.42], [-0.54, 4.54, 19.92], [1.65, 3.08, 20.44], [1.65, 5.72, 20.94], [3.83, 4.25, 21.47], [-0.56, 2.78, 21.93], [-0.54, 5.44, 22.45], [9.33, 5.44, 2.42], [9.31, 2.77, 2.94], [7.12, 4.24, 3.4], [7.13, 1.61, 3.93], [4.93, 3.08, 4.44], [9.32, 4.54, 4.96], [7.13, 6.0, 5.46], [7.12, 3.36, 5.94], [7.13, 0.74, 6.48], [9.32, 6.31, 6.96], [9.31, 3.67, 7.46], [7.12, 5.13, 7.99], [7.12, 2.49, 8.49], [4.93, 3.96, 9.01], [9.33, 5.43, 9.49], [9.31, 2.76, 10.0], [7.15, 4.25, 10.53], [7.14, 1.67, 11.06], [9.22, 7.03, 11.58], [9.39, 4.54, 11.9], [6.16, 4.51, 12.97], [8.14, 2.91, 13.3], [8.26, 5.79, 13.82], [10.45, 4.28, 14.34], [6.04, 2.77, 14.88], [6.07, 5.42, 15.4], [8.25, 3.97, 15.85], [8.24, 6.6, 16.38], [10.43, 5.13, 16.89], [6.04, 3.67, 17.41], [8.23, 2.21, 17.91], [8.24, 4.85, 18.4], [8.23, 7.47, 18.93], [6.04, 1.9, 19.42], [6.04, 4.54, 19.92], [8.24, 3.08, 20.44], [8.23, 5.72, 20.94], [10.41, 4.25, 21.47], [6.03, 2.78, 21.93], [6.04, 5.44, 22.46], [7.14, 9.54, 2.42], [7.12, 6.88, 2.94], [4.92, 8.35, 3.4], [4.93, 5.72, 3.93], [2.74, 7.18, 4.43], [7.13, 8.64, 4.96], [4.94, 10.1, 5.46], [4.93, 7.47, 5.94], [4.94, 4.84, 6.48], [7.12, 10.42, 6.96], [7.12, 7.77, 7.46], [4.93, 9.23, 7.98], [4.92, 6.6, 8.49], [2.74, 8.06, 9.01], [7.14, 9.53, 9.48], [7.12, 6.88, 10.0], [4.96, 8.37, 10.52], [4.97, 5.76, 11.04], [7.03, 11.13, 11.58], [7.21, 8.64, 11.91], [3.93, 8.67, 12.97], [5.95, 7.04, 13.32], [6.06, 9.89, 13.83], [8.28, 8.37, 14.34], [3.84, 6.89, 14.89], [3.86, 9.54, 15.4], [6.06, 8.07, 15.87], [6.05, 10.7, 16.39], [8.24, 9.23, 16.89], [3.84, 7.79, 17.44], [6.04, 6.32, 17.91], [6.05, 8.95, 18.4], [6.04, 11.58, 18.93], [3.85, 6.0, 19.42], [3.85, 8.65, 19.93], [6.04, 7.19, 20.44], [6.04, 9.83, 20.95], [8.22, 8.35, 21.47], [3.83, 6.88, 21.93], [3.84, 9.54, 22.46], [4.0, 6.03, 12.94]], "top_of_the_easiest_route_A": [[2.66, 3.67, 0.52], [0.66, 5.29, 0.85], [0.54, 2.43, 1.38], [-1.68, 3.95, 1.9], [1.61, 3.95, 22.97], [1.64, 6.53, 23.5], [-0.44, 1.18, 24.03], [-0.63, 3.67, 24.35], [9.25, 3.67, 0.52], [7.24, 5.29, 0.85], [7.12, 2.43, 1.38], [4.9, 3.95, 1.9], [8.19, 3.95, 22.97], [8.22, 6.53, 23.5], [6.14, 1.18, 24.03], [5.96, 3.67, 24.35], [7.05, 7.78, 0.52], [5.04, 9.39, 0.85], [4.93, 6.53, 1.38], [2.71, 8.06, 1.9], [6.0, 8.06, 22.97], [6.02, 10.64, 23.5], [3.95, 5.29, 24.03], [3.76, 7.78, 24.35], [2.74, 5.44, 2.41], [2.73, 2.78, 2.93], [0.53, 4.25, 3.4], [0.54, 1.62, 3.92], [-1.65, 3.08, 4.43], [2.73, 4.54, 4.94], [0.54, 6.0, 5.45], [0.53, 3.36, 5.94], [0.54, 0.74, 6.47], [2.72, 6.32, 6.95], [2.72, 3.67, 7.43], [0.52, 5.13, 7.98], [0.53, 2.49, 8.49], [-1.66, 3.96, 9.02], [2.72, 5.42, 9.45], [2.73, 2.79, 9.97], [0.55, 4.26, 10.51], [0.53, 1.71, 11.08], [2.66, 7.04, 11.56], [2.77, 4.54, 11.89], [-0.43, 4.54, 12.96], [1.59, 2.94, 13.34], [1.69, 5.79, 13.83], [3.9, 4.27, 14.34], [-0.5, 2.78, 14.89], [-0.5, 5.44, 15.4], [1.69, 3.97, 15.87], [1.68, 6.6, 16.4], [3.87, 5.12, 16.91], [-0.52, 3.67, 17.42], [1.66, 2.22, 17.93], [1.67, 4.85, 18.4], [1.66, 7.47, 18.94], [-0.53, 1.9, 19.42], [-0.53, 4.54, 19.92], [1.66, 3.08, 20.45], [1.66, 5.72, 20.95], [3.84, 4.25, 21.48], [-0.55, 2.78, 21.94], [-0.54, 5.44, 22.46], [9.33, 5.44, 2.42], [9.31, 2.78, 2.94], [7.12, 4.24, 3.4], [7.12, 1.61, 3.92], [4.93, 3.08, 4.42], [9.32, 4.54, 4.96], [7.12, 6.0, 5.45], [7.11, 3.36, 5.94], [7.12, 0.73, 6.47], [9.31, 6.31, 6.96], [9.3, 3.67, 7.46], [7.11, 5.13, 7.98], [7.12, 2.48, 8.49], [4.93, 3.92, 8.92], [9.3, 5.44, 9.49], [9.3, 2.77, 10.01], [7.14, 4.24, 10.54], [7.12, 1.66, 11.07], [9.19, 7.04, 11.59], [9.41, 4.54, 11.9], [6.14, 4.6, 12.99], [8.14, 2.92, 13.29], [8.32, 5.75, 13.85], [10.49, 4.25, 14.35], [6.06, 2.79, 14.88], [6.06, 5.38, 15.46], [8.28, 3.95, 15.88], [8.26, 6.6, 16.4], [10.45, 5.13, 16.89], [6.06, 3.65, 17.45], [8.26, 2.21, 17.92], [8.26, 4.85, 18.4], [8.25, 7.47, 18.94], [6.06, 1.89, 19.44], [6.05, 4.54, 19.93], [8.24, 3.08, 20.45], [8.24, 5.72, 20.95], [10.42, 4.25, 21.48], [6.03, 2.77, 21.94], [6.04, 5.44, 22.46], [7.13, 9.54, 2.41], [7.12, 6.88, 2.94], [4.92, 8.35, 3.39], [4.93, 5.72, 3.92], [2.73, 7.18, 4.43], [7.12, 8.64, 4.94], [4.93, 10.11, 5.42], [4.92, 7.47, 5.92], [4.93, 4.84, 6.45], [7.12, 10.4, 6.92], [7.11, 7.77, 7.45], [4.93, 9.24, 7.92], [4.91, 6.59, 8.44], [2.71, 8.08, 8.99], [7.12, 9.54, 9.46], [7.1, 6.87, 9.99], [4.87, 8.45, 10.42], [4.89, 5.62, 10.93], [7.04, 11.17, 11.57], [7.16, 8.65, 11.9], [3.94, 8.65, 12.99], [6.18, 7.12, 13.64], [6.1, 9.9, 13.86], [8.33, 8.4, 14.34], [3.88, 6.87, 14.93], [3.88, 9.54, 15.41], [6.06, 8.1, 15.98], [6.07, 10.72, 16.4], [8.27, 9.24, 16.9], [3.86, 7.78, 17.44], [6.06, 6.31, 17.95], [6.06, 8.96, 18.44], [6.05, 11.58, 18.95], [3.86, 6.0, 19.43], [3.86, 8.65, 19.93], [6.05, 7.19, 20.45], [6.04, 9.83, 20.97], [8.23, 8.35, 21.48], [3.84, 6.88, 21.94], [3.85, 9.55, 22.46], [5.22, 7.27, 11.97]]}, "run_times": ["search for forms and paths on the learned potential PET-MAD, 12 runs (108 to 145 atoms): 2 to 482 s each on 8 vCPUs (AMD EPYC, Intel Xeon).", "search for forms and paths on the learned potential PET-MAD (145 atoms): 1,204 s on 16 vCPUs (Intel Xeon).", "force constants on the learned potential PET-MAD, from which DFT's optimiser starts, 7 runs (144 to 145 atoms): 39 to 92 s each on 8 vCPUs (AMD EPYC, Intel Xeon).", "r²SCAN relaxations of forms, paths and saddles in the DFT code, 7 runs (108 to 145 atoms): 263 to 2,903 s each on 8 vCPUs (AMD EPYC, AMD EPYC 9755, Intel Xeon, Intel Xeon 6975P-C).", "r²SCAN single point, with a search for lower electronic states, in the DFT code (144 atoms): 823 s on 16 vCPUs (AMD EPYC).", "PBEsol stresses of the perfect crystal, for its lattice, in the DFT code (1 atoms): 6 s on 16 vCPUs (AMD EPYC).", "PBEsol single point, with a search for lower electronic states, in the DFT code, 4 runs (144 to 145 atoms): 24 to 27 s each on one H100.", "RPBE stresses of the perfect crystal, for its lattice, in the DFT code (1 atoms): 5 s on 16 vCPUs (AMD EPYC).", "RPBE single point, with a search for lower electronic states, in the DFT code, 4 runs (144 to 145 atoms): 25 to 51 s each on one H100.", "r²SCAN relaxations of forms, paths and saddles in the DFT code, 6 runs (145 atoms): 20 to 36 s each on one H100.", "r²SCAN single point, with a search for lower electronic states, in the DFT code, 8 runs (108 to 145 atoms): 33 to 57 s each on one H100.", "r²SCAN single point, with a search for lower electronic states, in the DFT code, 2 runs (108 to 144 atoms): 39 to 45 s each on one H200.", "PBEsol single point, with a search for lower electronic states, in the DFT code (144 atoms): 28 s on one H200.", "RPBE single point, with a search for lower electronic states, in the DFT code (144 atoms): 24 s on one H200.", "PBEsol single point, with a search for lower electronic states, in the DFT code, 4 runs (108 to 109 atoms): 139 to 710 s each on 8 vCPUs (AMD EPYC, Intel Xeon).", "RPBE single point, with a search for lower electronic states, in the DFT code, 4 runs (108 to 109 atoms): 259 to 417 s each on 8 vCPUs (AMD EPYC, Intel Xeon)."]}